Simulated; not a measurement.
{"title": "Diffusion of Cl through ZrC, as an interstitial", "series": ["Cl in conducting carbides, between the sites", "Light impurities in ZrC, between the sites"], "method": "Plane-wave PAW DFT in VASP 6.6.1, in a neutral periodic cell of the ideal crystal, of fixed size, with no spin–orbit coupling. The supercells have no spin, though PBEsol tested the guest's main structures for a moment. The learned potentials PET-OMat-S 1.0 and PET-MAD-S 1.6 proposed structures and shaped the optimiser's steps, and give none of the values. r²SCAN relaxed them with quicker settings: a coarse 2×2×2 k-mesh, a smearing of 0.2 eV, a cutoff of 400 eV, and softer PAW datasets, some with fewer semicore shells. Those also gave the guest's force constants, by central differences with the host held still. Its final energies are single points at 500 eV, with the recommended or harder datasets, on a 5×5×5 mesh in the coarse mesh's density (Harris's energy), extrapolated from a smearing of 0.1 eV to none. For those each structure was given any symmetry that it had within 0.1 Å, and stretched to those datasets' lattice, which was relaxed at 800 eV. r²SCAN+rVV10, PBEsol and RPBE gave single points at those structures on the coarse mesh, stretched to each one's own lattice (for r²SCAN+rVV10 only to first order, by the pressure), and take r²SCAN's correction for the mesh and its force constants. Each relaxed its own gases and elements.", "search": "Between them the potentials found 50 forms and tried 223 paths. r²SCAN's runs on those that could matter numbered 94 for single points, 5 for relaxations and 8 for searches for saddles. Each new saddle that converged was followed down to its ends. Twenty random cases were searched again, harder and from another seed but with the same potentials. They gave no path that was over 0.02 eV (1%) lower. The guest may push out a host atom that stays near, but the crystal has no other defect. In a real film, grain boundaries are often much faster than the lattice.", "definitions": "A migration barrier is the highest saddle of the lowest path found on which the guest can travel without end in those directions, over its lowest form. Directions are on the conventional cell's three axes. The diffusivity is a lone interstitial's, from harmonic transition-state theory for each hop found, summed over the crystal's network of them. It counts only the guest's own vibrations, and leaves out the host's, tunnelling, recrossing, expansion, melting and changes of phase. The theory fails where a barrier is under a few kT, and an error of 0.1 eV is 0.75 decades at 400 °C. The activation energy and D₀ are those of the tangent to ln D against 1/kT. The permeability is the interstitials' steady flux times a film's thickness, with 1 bar of each named gas on one side and no guest on the other. It assumes a dilute solution, surfaces in equilibrium with the gases, and that no compound of the guest forms, so under a reactive gas it's only a coefficient, to be scaled down to the guest's real activity. A relaxation volume is the defect's swelling of the crystal at a fixed shape: the rise in the cell's pressure times its volume, over the bulk modulus for an even scaling of the perfect crystal. A free crystal's can differ much where the crystal is anisotropic or its atoms shift under pressure, and a small one even in sign. The strain energy is roughly what the even swelling would release, and hasn't been taken off.", "known_errors": "We found no sound measurement for this sort of guest and host, so these values are unchecked. In tests, a still finer mesh moved barriers by up to 0.04 eV (3%) in eight cases, harder datasets at 600 eV by up to 0.01 eV (1%) in six, and a self-consistent density by as much in five. The fine mesh's own correction can be 0.2 eV (about 10%), so the path that the coarse one chose may not be quite the lowest. The cell's size wasn't tested. Relaxation volumes come from the coarse mesh, and were up to 12% off for five interstitials, and probably about 20% for copper's vacancy, though one doubtful test gave 50%. A hop that seemed to lie well under the highest had only one single point, which can miss its top.", "doubts": ["Some of these results are doubtful; see the notes after them."], "host": {"name": "ZrC", "structure": "rock salt", "space_group": "Fm-3m (225)", "r²SCAN lattice constants, Å": [4.712, 4.712, 4.712], "r²SCAN bulk modulus, under a uniform stretch with no relaxation, GPa": 230, "supercell": "128 sites, about 13 Å or more from their images", "formation energy, eV per atom": {"r²SCAN": -1.06, "r²SCAN+rVV10": -1.07, "PBEsol": -0.93, "RPBE": -0.92}, "r²SCAN mean Bader charges, e": {"Zr": 1.97, "C": -1.97}}, "traps": "In r²SCAN, the C vacancy binds this guest by 4.30 eV. In r²SCAN, the Zr vacancy binds this guest by 4.95 eV. That vacancy isn't a plain one: when alone a host atom leaves its site, and with the guest a host atom leaves its site. With vacancies in equilibrium, r²SCAN has at most about 10^-22 of the guests as interstitials at 400 °C. So a measured diffusivity would be that much lower, unless the guest moves faster with vacancies, which wasn't calculated. Such traps lower the effective diffusivity, but not the steady permeation by interstitials.", "values": {"migration barrier in all three dimensions, eV": {"note": "In PBEsol this barrier is an estimate, as the highest hop there has no final energy. That hop keeps its height, with the quicker settings, relative to the nearest saddle in energy that has one.", "static": {"r²SCAN": 5.74, "r²SCAN+rVV10": 5.7, "PBEsol": 5.34, "RPBE": 5.33}, "with zero-point energies": {"r²SCAN": 5.73, "r²SCAN+rVV10": 5.69, "PBEsol": 5.34, "RPBE": 5.32}}, "agreement": "r²SCAN, r²SCAN+rVV10, PBEsol and RPBE put the lowest static barrier from 5.33 to 5.74 eV, a spread of 7% of r²SCAN's value.", "diffusivity": {"log₁₀ D, with D in m²/s": {"100 °C": {"r²SCAN": -85.1, "r²SCAN+rVV10": -84.6, "PBEsol": -80.1, "RPBE": -79.7}, "400 °C": {"r²SCAN": -50.7, "r²SCAN+rVV10": -50.5, "PBEsol": -48.1, "RPBE": -47.8}, "800 °C": {"r²SCAN": -34.8, "r²SCAN+rVV10": -34.7, "PBEsol": -33.2, "RPBE": -33.0}}, "activation energy at 400 °C, eV": {"r²SCAN": 5.7, "r²SCAN+rVV10": 5.66, "PBEsol": 5.32, "RPBE": 5.3}, "log₁₀ D₀ at 400 °C, with D₀ in m²/s": {"r²SCAN": -8.0, "r²SCAN+rVV10": -8.1, "PBEsol": -8.2, "RPBE": -8.1}}, "log₁₀ of the permeability, in atoms m⁻¹ s⁻¹": {"under Cl₂": {"100 °C": {"r²SCAN": -96.3, "r²SCAN+rVV10": -94.7, "PBEsol": -93.8, "RPBE": -98.5}, "400 °C": {"r²SCAN": -45.7, "r²SCAN+rVV10": -44.8, "PBEsol": -44.5, "RPBE": -47.0}, "800 °C": {"r²SCAN": -22.2, "r²SCAN+rVV10": -21.7, "PBEsol": -21.5, "RPBE": -23.1}}, "under HCl and H₂": {"100 °C": {"r²SCAN": -109.6, "r²SCAN+rVV10": -107.9, "PBEsol": -106.6, "RPBE": -110.9}, "400 °C": {"r²SCAN": -53.3, "r²SCAN+rVV10": -52.3, "PBEsol": -51.8, "RPBE": -54.1}, "800 °C": {"r²SCAN": -27.1, "r²SCAN+rVV10": -26.5, "PBEsol": -26.2, "RPBE": -27.6}}}}, "the lowest form, in r²SCAN": {"form": "The guest is on a site of C, 0.04 Å from its centre. An atom of C (2.8 Å from the guest) lies off the sites, or shares one.", "guest's nearest atoms' distances, Å": {"Zr": [2.55, 2.55, 2.57, 2.57, 2.57, 2.61], "C": [2.82, 3.13, 3.13, 3.3, 3.3]}, "guest's Bader charge, e": -0.92, "guest's Bader volume, Å³": 17.0, "quanta of the guest's vibrations, meV": [39, 41, 42], "relaxation volume, Å³": 21.4, "strain energy of the fixed cell, eV": 0.2, "atoms around the guest (x y z from it, Å)": "Zr -2.55 0.04 0.00; Zr 0.00 0.04 2.55; Zr 0.01 2.57 -0.01; Zr 0.04 0.11 -2.57; Zr 2.57 0.11 -0.04; Zr -0.30 -2.58 0.30; C 1.17 -2.29 -1.17; C 0.19 -2.28 -2.13; C 2.13 -2.28 -0.19; C 2.35 0.02 2.32; C -2.32 0.02 -2.35; C -2.35 0.04 2.35; C 0.01 2.38 2.34; C -2.34 2.38 -0.01; C 2.36 2.37 -0.02; C 0.02 2.37 -2.36; C -2.44 -2.32 0.02; C -0.02 -2.32 2.44; C 2.41 0.07 -2.41"}, "the highest saddle for travel in all three dimensions, in r²SCAN": {"on a hop in which": "the guest moves 0.77 Å", "form": "The guest lies 1.7 Å from the nearest site, which is one of C.", "guest's nearest atoms' distances, Å": {"C": [1.9, 2.41, 2.41, 2.41], "Zr": [2.28, 2.28, 2.28]}, "guest's Bader charge, e": -0.63, "guest's Bader volume, Å³": 12.4, "quanta of the guest's vibrations across the path, meV": [55, 55], "relaxation volume, Å³": 22.2, "strain energy of the fixed cell, eV": 0.21, "atoms around the guest (x y z from it, Å)": "C -1.10 1.10 -1.10; Zr -1.14 -1.60 -1.14; Zr -1.14 1.14 1.60; Zr 1.60 1.14 -1.14; C 1.52 1.10 1.52; C 1.52 -1.52 -1.10; C -1.10 -1.52 1.52; Zr 1.44 -1.44 1.44"}, "path": {"about": "These hops can be repeated without end, with any steps between forms that differ by under 0.35 Å, which are taken to have no barrier and aren't listed. Energies here are r²SCAN's with the quicker settings, which can be 0.1 eV or more off, over form A, which is the lowest. A form with no energy wasn't fully relaxed in DFT, and its shape may be a learned potential's. A is in none of these hops, so the barrier includes their forms' height over it, and reaching them from A may cost more.", "forms": {"A": {"energy, eV": 0.0, "form": "The guest is on a site of C, 0.04 Å from its centre. An atom of C (2.8 Å from the guest) lies off the sites, or shares one.", "guest's nearest atoms' distances, Å": {"Zr": [2.55, 2.55, 2.57, 2.57, 2.57, 2.61], "C": [2.82, 3.13, 3.13, 3.3, 3.3]}}, "B": {"energy, eV": 5.5, "form": "The guest lies 2.04 Å from the nearest site, which is one of Zr.", "guest's nearest atoms' distances, Å": {"Zr": [2.3, 2.3, 2.3, 2.3], "C": [2.31, 2.31, 2.31, 2.31]}}, "C": {"energy, eV": 5.6, "form": "The guest lies 1.27 Å from the nearest site, which is one of C.", "guest's nearest atoms' distances, Å": {"C": [1.65]}}, "D": {"energy, eV": 5.6, "form": "The guest lies 1.16 Å from the nearest site, which is one of C.", "guest's nearest atoms' distances, Å": {"C": [1.64]}}, "E": {"energy, eV": null, "form": "The guest lies 0.96 Å from the nearest site, which is one of C.", "guest's nearest atoms' distances, Å": {"C": [1.64]}}}, "hops": [{"from": "B", "to": "C", "in which": "the guest moves 0.77 Å", "top, eV": 5.75}, {"from": "C", "to": "D", "in which": "the guest moves 0.37 Å", "top, eV": 5.61}, {"from": "D", "to": "E", "top, eV": null, "note": "No saddle was shown to join these forms. The path is a learned potential's or a straight one, which DFT checked only by single points."}, {"from": "E", "to": "D", "top, eV": null, "note": "No saddle was shown to join these forms. The path is a learned potential's or a straight one, which DFT checked only by single points."}, {"from": "D", "to": "C", "in which": "the guest moves 0.37 Å", "top, eV": 5.61}, {"from": "C", "to": "B", "in which": "the guest moves 0.77 Å", "top, eV": 5.75}]}, "notes_on_the_results": {"doubts": ["The barrier rests on a hop that DFT checked only by single points, as no descent from a saddle confirmed it. Without that hop the quicker settings give 7.29 eV, in place of 5.75.", "So high a barrier has many rival paths, and may be too high."]}, "run_times": ["a perfect crystal, relaxed in r²SCAN in VASP, 4 runs (2 atoms): 39 to 210 s each on 32 vCPUs (AMD EPYC, Intel Xeon).", "a perfect crystal, relaxed in PBEsol in VASP, 3 runs (2 atoms): 47 to 96 s each on 32 vCPUs (AMD EPYC, Intel Xeon).", "a perfect crystal, relaxed in RPBE in VASP, 3 runs (2 atoms): 35 to 82 s each on 32 vCPUs (AMD EPYC, Intel Xeon).", "a perfect crystal, relaxed in r²SCAN+rVV10 in VASP, 3 runs (2 atoms): 68 to 293 s each on 32 vCPUs (AMD EPYC).", "a reference gas, relaxed in r²SCAN in VASP, with its vibrations, 3 runs (2 atoms): 197 to 272 s each on 16 vCPUs (AMD EPYC).", "a reference gas, relaxed in PBEsol in VASP, with its vibrations, 3 runs (2 atoms): 118 to 195 s each on 16 vCPUs (AMD EPYC).", "a reference gas, relaxed in RPBE in VASP, with its vibrations, 3 runs (2 atoms): 90 to 118 s each on 16 vCPUs (AMD EPYC).", "a reference gas, relaxed in r²SCAN+rVV10 in VASP, with its vibrations, 3 runs (2 atoms): 550 to 918 s each on 16 vCPUs (AMD EPYC).", "single points in r²SCAN and r²SCAN+rVV10 in VASP, with Bader charges by critic2, and r²SCAN's levels on the fine mesh, 6 runs (128 to 129 atoms): 5,282 to 8,878 s each on 32 vCPUs (AMD EPYC, Intel Xeon).", "a PBEsol single point in VASP, on the coarse mesh, 6 runs (128 to 129 atoms): 794 to 1,503 s each on 16 vCPUs (AMD EPYC, Intel Xeon).", "a RPBE single point in VASP, on the coarse mesh, 6 runs (128 to 129 atoms): 856 to 1,711 s each on 16 vCPUs (AMD EPYC, Intel Xeon).", "a search for forms and paths with the learned potential PET-OMat-S 1.0, which only proposes structures (129 atoms): 4,253 s on 8 vCPUs (Intel Xeon).", "a search for forms and paths with the learned potential PET-MAD-S 1.6, which only proposes structures (129 atoms): 3,520 s on 8 vCPUs (Intel Xeon).", "the choice of the next runs, with any further paths from the learned potential PET-OMat-S 1.0, 13 runs: 9 to 997 s each on 4 vCPUs (AMD EPYC, Intel Xeon).", "a r²SCAN single point in VASP, to screen a proposed structure, 94 runs (129 atoms): 637 to 2,140 s each on 16 vCPUs (AMD EPYC, Intel Xeon).", "a r²SCAN relaxation in VASP, with the guest's force constants, 5 runs (129 atoms): 2,178 to 4,348 s each on 32 vCPUs (AMD EPYC).", "a r²SCAN search for a saddle in VASP, with the guest's force constants and a descent to its ends, 7 runs (129 atoms): 2,389 to 20,913 s each on 32 vCPUs (AMD EPYC).", "a r²SCAN search for a saddle in VASP, from an elastic band, with the guest's force constants and a descent to its ends (129 atoms): 9,108 s on 32 vCPUs (AMD EPYC).", "PBEsol single points in VASP, with and without spin, 2 runs (129 atoms): 2,045 to 2,405 s each on 16 vCPUs (AMD EPYC, Intel Xeon)."]}